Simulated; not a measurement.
{"formula": "La3Ni2Si2", "space_group": "Immm", "property": "plasma frequency and Fermi velocity", "method": {"name": "r²SCAN", "program": "The DFT code and BoltzTraP2 26.3.1", "known_error": "In our tests on 28 metals, its plasma frequencies missed the measured ones by 13% in the median and were mostly too high, most of all in the magnets Fe and FeSn, at 1.7 and 2.6 times the measured."}, "notes": ["BoltzTraP2 interpolated the bands from 1492 irreducible k-points. The sums over the Fermi surface are at 300 K, without spin–orbit coupling. The plasma frequency is Drude's, unscreened. All electrons are taken to have one mean free path λ, which isn't calculated. Correlations that make electrons heavier are left out."], "structure": {"cell": {"a": 4.203, "b": 4.391, "c": 17.53}, "sites": [["La", "2a", 0, 0, 0], ["La", "4j", 0.5, 0, 0.1793], ["Ni", "4i", 0, 0, 0.4306], ["Si", "4j", 0.5, 0, 0.368]], "relaxed_in": "r²SCAN", "starting_structure": "a guess, made by putting other elements into another crystal's structure, and relaxing or resizing it with learned potentials"}, "values": {"plasma_frequency_eV": 2.39, "rms_fermi_velocity_1e5_m_per_s": 2.54, "resistivity_times_mean_free_path_1e-16_ohm_m2": 23.5, "lowest_plasma_frequency_eV": 1.64, "highest_plasma_frequency_eV": 3.17, "resistivity_times_mean_free_path_along_best_axis_1e-16_ohm_m2": 13.8, "resistivity_times_mean_free_path_along_worst_axis_1e-16_ohm_m2": 43.8}, "ground_state": {"method": "r²SCAN", "program": "dft", "energy_above_hull_meV_per_atom": 48, "magnetic_order": "none"}, "notes_on_the_results": {"notes": ["The plasma frequency is 3.17 eV along a, 2.09 along c and 1.64 along b, with a root mean square of 2.39. On their own k-mesh, these sums have 0.78 states per eV and atom at the Fermi level.", "The resistivity times λ is 13.8 × 10⁻¹⁶ Ω m² along a, 31.4 along c and 43.8 along b, with a harmonic mean of 23.5."]}, "run_times": {"this_property": ["r²SCAN single point with band energies (7 atoms, 320 k-points, bands at 98 k-points): 36 s on 4 vCPUs (Intel Xeon).", "r²SCAN single point with band energies, 6 runs (7 atoms, 320 k-points): from 11 s (bands at 320 k-points) to 38 s (bands at 1,492 k-points) on 16 vCPUs, summing to 2.0 min.", "BoltzTraP2, band interpolation and Boltzmann transport, 4 runs (7 atoms, 7 bands): from 3 s (98 irreducible k-points) to 14 s (1,492 irreducible k-points) on 4 vCPUs (AMD EPYC), summing to 24 s.", "Together these used 36 vCPU-minutes."]}}